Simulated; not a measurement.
{"series": "On surfaces of AlF₃, a metal atom takes 1 N₂H₄", "what_changes": "the face or the site", "about": "These values are gathered from the members' own records, and the series may have further members that aren't given here. A pair of members is compared in the methods that have both. The methods disagree on it if two put it in opposite orders, each by more than any stated margin, and it's otherwise too close to tell if one is within that margin. Signs are counted likewise. A percentage is null where the mean size is within the margin. Agreement between methods doesn't show that they're right.", "quantities": [{"quantity": "the energy to take up the last ligand, in eV", "methods_and_checks": ["A model of a step in thermal atomic layer etching. Materials and reagents are varied systematically, so this pair needn't be a known or workable etch. Each value is the energy of its equation's right side less the left, so a large positive one is a very unfavourable step. What isn't in square brackets is a gas. Each gas is the one written molecule, though some would condense or form dimers, as those of Al and Ga do strongly. Plane-wave PAW DFT, with no zero-point terms. Learned potentials proposed the structures, r²SCAN+rVV10 converged them, and any other method is a single point on those. RPBE has no dispersion term, so can put a state that dispersion binds, as it does a large adsorbed molecule, far too high. This sort of step hasn't been checked against measurements on surfaces. With two or more ligands on the atom, one search alone can miss a far lower form. "], "members": [{"member": "α-AlF₃(01-12) at its fivefold site", "note": "[surface] + N₂H₄ → [Al with 1 N₂H₄]. With 1 N₂H₄, 1 of the surface's own F has gone to a new site, and that state's energy includes this, on which the methods can differ much.", "r²SCAN+rVV10": -2.7, "HSE06-D3(BJ)": -2.45, "rev-vdW-DF2": -2.44, "RPBE": -1.48, "ωB97M-V": -2.61}, {"member": "α-AlF₃(01-12) at its sixfold site", "note": "[surface] + N₂H₄ → [Al with 1 N₂H₄]. With 1 N₂H₄, 1 of the surface's own F has gone to a new site, and that state's energy includes this, on which the methods can differ much. By a learned potential, the surface with 1 N₂H₄ on its Al atom is metastable by about 0.3 eV.", "r²SCAN+rVV10": -2.7, "HSE06-D3(BJ)": -2.44, "rev-vdW-DF2": -2.44, "RPBE": -1.47, "ωB97M-V": -2.6}, {"member": "α-AlF₃(01-12) with one added AlF₃ unit", "note": "[surface] + N₂H₄ → [Al with 1 N₂H₄]. With 1 N₂H₄, the Al atom has moved 3.1 Å from its site. By a learned potential, the surface with 1 N₂H₄ on its Al atom is metastable by about 0.4 eV.", "r²SCAN+rVV10": -2.26, "HSE06-D3(BJ)": -2.01, "rev-vdW-DF2": -2.09, "RPBE": -1.15, "ωB97M-V": -2.18}], "agreement": {"margin": 0.03, "all methods but RPBE": {"on_each_member's_sign": {"agree": 3, "disagree": 0}, "on_each_pair's_order": {"agree": 2, "disagree": 0, "too_close_to_tell": 1}}, "all methods": {"on_each_member's_sign": {"agree": 3, "disagree": 0}, "on_each_pair's_order": {"agree": 2, "disagree": 0, "too_close_to_tell": 1}}, "HSE06-D3(BJ) against r²SCAN+rVV10": {"on_each_member's_sign": {"agree": 3, "disagree": 0}, "on_each_pair's_order": {"agree": 2, "disagree": 0, "too_close_to_tell": 1}, "mean_difference": 0.253, "mean_absolute_difference_as_percent_of_the_mean_size": 9.9, "mean_absolute_difference_in_changes_between_members_as_percent_of_their_mean_size": 2.3}, "rev-vdW-DF2 against r²SCAN+rVV10": {"on_each_member's_sign": {"agree": 3, "disagree": 0}, "on_each_pair's_order": {"agree": 2, "disagree": 0, "too_close_to_tell": 1}, "mean_difference": 0.23, "mean_absolute_difference_as_percent_of_the_mean_size": 9.0, "mean_absolute_difference_in_changes_between_members_as_percent_of_their_mean_size": 20.5}, "ωB97M-V against r²SCAN+rVV10": {"on_each_member's_sign": {"agree": 3, "disagree": 0}, "on_each_pair's_order": {"agree": 2, "disagree": 0, "too_close_to_tell": 1}, "mean_difference": 0.09, "mean_absolute_difference_as_percent_of_the_mean_size": 3.5, "mean_absolute_difference_in_changes_between_members_as_percent_of_their_mean_size": 4.5}, "RPBE against r²SCAN+rVV10": {"on_each_member's_sign": {"agree": 3, "disagree": 0}, "on_each_pair's_order": {"agree": 2, "disagree": 0, "too_close_to_tell": 1}, "mean_difference": 1.19, "mean_absolute_difference_as_percent_of_the_mean_size": 46.5, "mean_absolute_difference_in_changes_between_members_as_percent_of_their_mean_size": 27.3}}}, {"quantity": "the energy for the atom to leave with its ligands, in eV", "methods_and_checks": ["A model of a step in thermal atomic layer etching. Materials and reagents are varied systematically, so this pair needn't be a known or workable etch. Each value is the energy of its equation's right side less the left, so a large positive one is a very unfavourable step. What isn't in square brackets is a gas. Each gas is the one written molecule, though some would condense or form dimers, as those of Al and Ga do strongly. Plane-wave PAW DFT, with no zero-point terms. Learned potentials proposed the structures, r²SCAN+rVV10 converged them, and any other method is a single point on those. RPBE has no dispersion term, so can put a state that dispersion binds, as it does a large adsorbed molecule, far too high. This sort of step hasn't been checked against measurements on surfaces. With two or more ligands on the atom, one search alone can miss a far lower form. "], "members": [{"member": "α-AlF₃(01-12) at its fivefold site", "note": "[Al with 1 N₂H₄] → [vacancy] + AlF₃(N₂H₄). With 1 N₂H₄, 1 of the surface's own F has gone to a new site, and that state's energy includes this, on which the methods can differ much. In r²SCAN+rVV10 the vacancy can heal by 0.7 eV.", "r²SCAN+rVV10": 6.48, "HSE06-D3(BJ)": 5.88, "rev-vdW-DF2": 5.48, "RPBE": 3.26, "ωB97M-V": 6.26}, {"member": "α-AlF₃(01-12) at its sixfold site", "note": "[Al with 1 N₂H₄] → [vacancy] + AlF₃(N₂H₄). With 1 N₂H₄, 1 of the surface's own F has gone to a new site, and that state's energy includes this, on which the methods can differ much. By a learned potential, the surface with 1 N₂H₄ on its Al atom is metastable by about 0.3 eV. In r²SCAN+rVV10 the vacancy can heal by 0.8 eV.", "r²SCAN+rVV10": 6.53, "HSE06-D3(BJ)": 5.93, "rev-vdW-DF2": 5.53, "RPBE": 3.33, "ωB97M-V": 6.32}, {"member": "α-AlF₃(01-12) with one added AlF₃ unit", "note": "[Al with 1 N₂H₄] → [vacancy] + AlF₃(N₂H₄). With 1 N₂H₄, the Al atom has moved 3.1 Å from its site. By a learned potential, the surface with 1 N₂H₄ on its Al atom is metastable by about 0.4 eV.", "r²SCAN+rVV10": 3.85, "HSE06-D3(BJ)": 3.4, "rev-vdW-DF2": 3.22, "RPBE": 1.51, "ωB97M-V": 3.68}], "agreement": {"margin": 0.03, "all methods but RPBE": {"on_each_member's_sign": {"agree": 3, "disagree": 0}, "on_each_pair's_order": {"agree": 3, "disagree": 0}}, "all methods": {"on_each_member's_sign": {"agree": 3, "disagree": 0}, "on_each_pair's_order": {"agree": 3, "disagree": 0}}, "HSE06-D3(BJ) against r²SCAN+rVV10": {"on_each_member's_sign": {"agree": 3, "disagree": 0}, "on_each_pair's_order": {"agree": 3, "disagree": 0}, "mean_difference": -0.55, "mean_absolute_difference_as_percent_of_the_mean_size": 9.8, "mean_absolute_difference_in_changes_between_members_as_percent_of_their_mean_size": 5.6}, "rev-vdW-DF2 against r²SCAN+rVV10": {"on_each_member's_sign": {"agree": 3, "disagree": 0}, "on_each_pair's_order": {"agree": 3, "disagree": 0}, "mean_difference": -0.877, "mean_absolute_difference_as_percent_of_the_mean_size": 15.6, "mean_absolute_difference_in_changes_between_members_as_percent_of_their_mean_size": 13.8}, "ωB97M-V against r²SCAN+rVV10": {"on_each_member's_sign": {"agree": 3, "disagree": 0}, "on_each_pair's_order": {"agree": 3, "disagree": 0}, "mean_difference": -0.2, "mean_absolute_difference_as_percent_of_the_mean_size": 3.6, "mean_absolute_difference_in_changes_between_members_as_percent_of_their_mean_size": 1.9}, "RPBE against r²SCAN+rVV10": {"on_each_member's_sign": {"agree": 3, "disagree": 0}, "on_each_pair's_order": {"agree": 3, "disagree": 0}, "mean_difference": -2.92, "mean_absolute_difference_as_percent_of_the_mean_size": 52.0, "mean_absolute_difference_in_changes_between_members_as_percent_of_their_mean_size": 32.8}}}, {"quantity": "the energy of the whole removal from this site, in eV", "methods_and_checks": ["A model of a step in thermal atomic layer etching. Materials and reagents are varied systematically, so this pair needn't be a known or workable etch. Each value is the energy of its equation's right side less the left, so a large positive one is a very unfavourable step. What isn't in square brackets is a gas. Each gas is the one written molecule, though some would condense or form dimers, as those of Al and Ga do strongly. Plane-wave PAW DFT, with no zero-point terms. Learned potentials proposed the structures, r²SCAN+rVV10 converged them, and any other method is a single point on those. RPBE has no dispersion term, so can put a state that dispersion binds, as it does a large adsorbed molecule, far too high. This sort of step hasn't been checked against measurements on surfaces. With two or more ligands on the atom, one search alone can miss a far lower form. "], "members": [{"member": "α-AlF₃(01-12) at its fivefold site", "note": "[surface] + N₂H₄ → [vacancy] + AlF₃(N₂H₄). In r²SCAN+rVV10 the vacancy can heal by 0.7 eV.", "r²SCAN+rVV10": 3.77, "HSE06-D3(BJ)": 3.43, "rev-vdW-DF2": 3.04, "RPBE": 1.78, "ωB97M-V": 3.65}, {"member": "α-AlF₃(01-12) at its sixfold site", "note": "[surface] + N₂H₄ → [vacancy] + AlF₃(N₂H₄). In r²SCAN+rVV10 the vacancy can heal by 0.8 eV.", "r²SCAN+rVV10": 3.84, "HSE06-D3(BJ)": 3.5, "rev-vdW-DF2": 3.09, "RPBE": 1.86, "ωB97M-V": 3.71}, {"member": "α-AlF₃(01-12) with one added AlF₃ unit", "note": "[surface] + N₂H₄ → [vacancy] + AlF₃(N₂H₄).", "r²SCAN+rVV10": 1.59, "HSE06-D3(BJ)": 1.39, "rev-vdW-DF2": 1.13, "RPBE": 0.36, "ωB97M-V": 1.51}], "agreement": {"margin": 0.03, "all methods but RPBE": {"on_each_member's_sign": {"agree": 3, "disagree": 0}, "on_each_pair's_order": {"agree": 3, "disagree": 0}}, "all methods": {"on_each_member's_sign": {"agree": 3, "disagree": 0}, "on_each_pair's_order": {"agree": 3, "disagree": 0}}, "HSE06-D3(BJ) against r²SCAN+rVV10": {"on_each_member's_sign": {"agree": 3, "disagree": 0}, "on_each_pair's_order": {"agree": 3, "disagree": 0}, "mean_difference": -0.293, "mean_absolute_difference_as_percent_of_the_mean_size": 9.6, "mean_absolute_difference_in_changes_between_members_as_percent_of_their_mean_size": 6.2}, "rev-vdW-DF2 against r²SCAN+rVV10": {"on_each_member's_sign": {"agree": 3, "disagree": 0}, "on_each_pair's_order": {"agree": 3, "disagree": 0}, "mean_difference": -0.647, "mean_absolute_difference_as_percent_of_the_mean_size": 21.1, "mean_absolute_difference_in_changes_between_members_as_percent_of_their_mean_size": 12.9}, "ωB97M-V against r²SCAN+rVV10": {"on_each_member's_sign": {"agree": 3, "disagree": 0}, "on_each_pair's_order": {"agree": 3, "disagree": 0}, "mean_difference": -0.11, "mean_absolute_difference_as_percent_of_the_mean_size": 3.6, "mean_absolute_difference_in_changes_between_members_as_percent_of_their_mean_size": 2.2}, "RPBE against r²SCAN+rVV10": {"on_each_member's_sign": {"agree": 3, "disagree": 0}, "on_each_pair's_order": {"agree": 3, "disagree": 0}, "mean_difference": -1.73, "mean_absolute_difference_as_percent_of_the_mean_size": 56.5, "mean_absolute_difference_in_changes_between_members_as_percent_of_their_mean_size": 33.8}}}]}